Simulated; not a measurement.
{"what": "the In 3d XPS line, atom by atom", "series": ["the In 3d line in this stack, by the atom's bonds and depth, with typical atoms of the commonest and the most unlike bondings", "the core lines of amorphous HfO₂ on amorphous InGa₃Zn₂O₈ and of stacks made from the same glass, by the channel's share of In among In and Ga"], "stack": "amorphous HfO₂ on amorphous InGa₃Zn₂O₈", "model": "The clean cell has 260 atoms and is 11.0 × 11.0 Å in the plane. It repeats 14 Å of amorphous InGa₃Zn₂O₈ and 12 Å of amorphous HfO₂, with no vacuum. The periodic stack has 14 Å of amorphous InGa₃Zn₂O₈ and 12 Å of amorphous HfO₂, with two abrupt interfaces and no hydrogen. Both glasses were melted and quenched together, with walls to keep their cations from mixing, on the learned potential NEP89, and then annealed on the learned potential PET-MAD, while a restraint kept the layers from polarising along the normal. This one was chosen from 8 that r²SCAN relaxed, by their energies, gaps, built-in fields and odd coordinations. It was quenched as InGaZnO₄, and Ga then replaced half of the In, evenly in depth and on the sites with fewer neighbours. r²SCAN aged it by keeping whichever of 601 local disturbances lowered it, and relaxed its atoms and its period at a fixed area. The glass rearranged on that replacement, with atoms moving by up to 2.3 Å, so a site may have other neighbours than in the InGaZnO₄ stack. It is one model of many possible local structures.", "method": "XPS binding energies by ΔSCF in VASP 6.6.1, with plane waves to 420 eV and PAW potentials, in the screened hybrid HSE06, the meta-GGA r²SCAN and the GGA PBEsol, each self-consistent. A binding energy is the total energy with one core electron taken from one atom, less the ground state's, with the atoms held. The valence electrons relax about the hole. The hole is spherical and has no spin, and the other core electrons are frozen, so there are no multiplets, spin–orbit splittings, satellites or widths. The structures were relaxed beforehand in our DFT code's HSE06. The runs have the one k-point (¼, ¼, ¼). The electron leaves the cell, and the hole's periodic images are removed by this study's own solution of Komsa and Pasquarello's model, with the layers' calculated optical permittivities. That leaves a lone hole at its nearest interface, with the thick layer on each side going on for ever, and with any layer of under 8.5 Å between them as it is. No layer has free carriers. The PAW files are Ga_d, Hf_sv_GW, In_d, O and Zn. VASP's warning from BRMIX comes once, as a charged cell's run starts from neutral atoms' densities, and is harmless there. Where mixing didn't settle, a run went on by direct minimisation, and any error from FEXCP is that first try's.", "known_errors": "Against measurements, this study's HSE06 values (r²SCAN's at metals) were off on average by 0.32 eV (28.4%) in 55 shifts of atoms at interfaces or defects (with the right sign in 50 of the 51 of 0.3 eV or more), 0.33 eV (12.1%) in 16 shifts between layers (with the right sign in 16 of the 16 of 0.3 eV or more) and 0.42 eV (42% of a typical shift of 1 eV) in 38 lines counted from another element's or from a metal's Fermi level. Our marks are 25% with nine right signs in ten for each of the first two groups, and 0.5 eV for the third. By those, the first misses. Without GeO₂'s values, whose miss led us to change Ge's PAW file, the first group was 0.29 eV (26.6%) off, and the first misses. 49 more measured values have no calculated one. A measured peak's assignment to a bonding is itself often inferred, and some were measured on another shell, as Ga's and Ge's 3d. Of the shifts in the first two groups, In's 2 were 0.20 eV (41%) off, too small. As a test of the frozen core, HSE06's shifts between gas molecules were set against all-electron ΔSCF in PySCF: In 3d was, in one shift, within 0.01 eV (1%). In r²SCAN, a cell of twice the area moved six shifts in three clean stacks by up to 0.04 eV (4% of a shift of 1 eV), and a 4 × 4 mesh of k-points by up to 0.01. A shift between two layers includes this model's interface dipole. Its error can only be judged from the band offsets, which have the functional's own error too.", "conventions": "A shift is positive where the binding energy is higher, and counts from a layer's mean line in the clean stack: In 3d from that of the amorphous InGa₃Zn₂O₈. A mean line is that of the layer's regular inner atoms, with their mean initial state and the mean screening of up to three of them. A shift's initial-state part is that of the core's Kohn–Sham level in the ground state, and its final-state part is the rest, which comes from how the hole is screened. Where both layers have an element, each atom's shift counts from the layer in which it lies. No shift between the two layers is given, since this model's interface dipole is probably far from a real stack's. Each binding energy is calculated as a difference from the same line in a gas. A shift uses no measured value. The valence edge of amorphous InGa₃Zn₂O₈ is its bulk's, at the layer's middle in the clean stack, in each functional's own bands, and a crystal's includes spin–orbit coupling. Its distance from this cell's last filled level is our DFT code's, with r²SCAN's for PBEsol. A measurement from the Fermi level is higher by that level's height over the edge. An IAO charge is an atom's charge in our DFT code's intrinsic atomic orbitals, in HSE06, without the hole. Atoms keep their numbers in the clean stack. A depth counts from the plane that divides two layers, which an interface's own atoms can lie on either side of. Interface 1 is amorphous InGa₃Zn₂O₈ under amorphous HfO₂. Interface 2 is amorphous InGa₃Zn₂O₈ over amorphous HfO₂.", "mean_lines": [{"line": "In 3d", "layer": "amorphous InGa₃Zn₂O₈", "inner_atoms": 5, "of_which_a_hole_counts_in_the_mean": 3, "shift_eV": "the zero", "In 3d binding energy from the valence edge of amorphous InGa₃Zn₂O₈, less that of gaseous InCl₃ from the vacuum, eV": {"HSE06": -11.18, "r²SCAN": -10.41, "PBEsol": -10.19}, "standard_deviation_of_their_initial_state_shifts_in_PBEsol_eV": 0.11, "slope_of_the_layer's_initial_state_shifts_along_z_in_PBEsol_eV_per_nm": 0.4, "part of the line that is screening by the other layers, in the continuum model, eV": -0.01}], "atoms_with_a_hole": [{"atom": "In34", "place": "5.0 Å into the amorphous InGa₃Zn₂O₈ from interface 1", "bonds_angstrom": {"O119": 2.129, "O95": 2.154, "O209": 2.158, "O188": 2.181, "O115": 2.192, "O196": 2.194}, "iao_charge": 1.2, "In 3d shift, eV": {"HSE06": -0.02, "r²SCAN": -0.02, "PBEsol": -0.02}, "parts_of_PBEsol's_shift_eV": {"initial_state": -0.03, "final_state": 0.01}}, {"atom": "In26", "place": "3.5 Å into the amorphous InGa₃Zn₂O₈ from interface 1", "bonds_angstrom": {"O227": 2.08, "O191": 2.082, "O95": 2.123, "O105": 2.203, "O251": 2.213, "O211": 2.455}, "iao_charge": 1.19, "In 3d shift, eV": {"HSE06": -0.13, "r²SCAN": -0.12, "PBEsol": -0.12}, "parts_of_PBEsol's_shift_eV": {"initial_state": -0.13, "final_state": 0.01}}, {"atom": "In38", "place": "2.4 Å into the amorphous InGa₃Zn₂O₈ from interface 2", "bonds_angstrom": {"O203": 2.163, "O228": 2.203, "O133": 2.212, "O134": 2.226, "O98": 2.248, "O62": 2.291, "O123": 2.439}, "iao_charge": 1.2, "In 3d shift, eV": {"HSE06": 0.16, "r²SCAN": 0.18, "PBEsol": 0.13}, "parts_of_PBEsol's_shift_eV": {"initial_state": 0.17, "final_state": -0.04}}, {"atom": "In25", "place": "6.0 Å into the amorphous InGa₃Zn₂O₈ from interface 2", "bonds_angstrom": {"O245": 2.055, "O66": 2.083, "O240": 2.127, "O65": 2.16, "O116": 2.36}, "iao_charge": 1.24, "In 3d shift, eV": {"HSE06": 0.22, "r²SCAN": 0.21, "PBEsol": 0.19}, "parts_of_PBEsol's_shift_eV": {"initial_state": 0.21, "final_state": -0.02}}], "agreement_of_the_functionals_on_those_shifts": {"margin": 0.1, "all methods": {"on_each_atom's_sign": {"agree": 3, "disagree": 0, "too_close_to_tell": 1}, "on_each_pair's_order": {"agree": 4, "disagree": 0, "too_close_to_tell": 2}}, "r²SCAN against HSE06": {"on_each_atom's_sign": {"agree": 3, "disagree": 0, "too_close_to_tell": 1}, "on_each_pair's_order": {"agree": 4, "disagree": 0, "too_close_to_tell": 2}, "mean_difference": 0.005, "mean_absolute_difference_as_percent_of_the_mean_size": 7.5, "mean_absolute_difference_in_changes_between_atoms_as_percent_of_their_mean_size": 8.1}, "PBEsol against HSE06": {"on_each_atom's_sign": {"agree": 3, "disagree": 0, "too_close_to_tell": 1}, "on_each_pair's_order": {"agree": 4, "disagree": 0, "too_close_to_tell": 2}, "mean_difference": -0.0125, "mean_absolute_difference_as_percent_of_the_mean_size": 13.2, "mean_absolute_difference_in_changes_between_atoms_as_percent_of_their_mean_size": 12.2}}, "PBEsol's initial-state shifts of all the In atoms, with no hole": [{"layer": "amorphous InGa₃Zn₂O₈", "bonded_to": "five O", "atoms": 3, "mean_eV": 0.02, "range_eV": [-0.11, 0.21]}, {"layer": "amorphous InGa₃Zn₂O₈", "bonded_to": "six O", "atoms": 5, "mean_eV": -0.03, "range_eV": [-0.25, 0.26]}, {"layer": "amorphous InGa₃Zn₂O₈", "bonded_to": "seven O", "atoms": 2, "mean_eV": 0.12, "range_eV": [0.08, 0.17]}], "median minutes for one hole on 32 CPUs, with each functional starting from the last one's orbitals": {"PBEsol": 9.2, "r²SCAN": 8.5, "HSE06": 93.3}, "run_times": ["single points of the ground state in VASP, in PBEsol, then r²SCAN, then HSE06 (260 atoms): 9,254 s on 32 vCPUs (AMD EPYC).", "single points with a core hole in VASP, in PBEsol, then r²SCAN, then HSE06, 4 runs (260 atoms): 5,247 to 10,704 s each on 32 vCPUs (AMD EPYC, Intel Xeon)."]}